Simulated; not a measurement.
{"material": "Pca2₁ PtGeSe(010) on Pa-3 RuSe₂(100)", "family": "junctions of semiconductors and insulators", "design": {"substrate": "RuSe2", "film": "PtGeSe", "fit": 1}, "method": "One abrupt interface between two stoichiometric slabs in vacuum, at 0 K, with the film strained to the substrate. Indices are on the axes of each space group's standard setting. Each crystal was relaxed beforehand in r²SCAN+rVV10 in VASP. The learned potential PET-MAD ranked its faces and endings, and with D3 chose the arrangement, and but for magnetic metals and some other magnets set the film's thinning and inner displacements and each slab's far face, which DFT holds as they are. r²SCAN+rVV10 in our DFT code (PAW, 480 eV, dipole correction) relaxed up to 6 Å on each side of the interface, and the same atoms of each slab alone, for up to three pairs of endings. The values are those of the pair with the highest work of separation less the cost of its two cuts, which is the potential's less what the bare slabs gain in DFT. Band edges are those of the unstrained bulk crystals in HSE06, plus any spin–orbit shift from r²SCAN in VASP, lined up by the atoms' potentials in each slab's middle, and followed to the interface along any field there.", "check_against_measurements": {"summary": "The valence offsets were compared with published measurements on 103 pairs, whatever face was measured, and the conduction offsets on 40, many of them derived from measured gaps. They were 0.91 and 0.93 eV off (root mean square). Half of the valence offsets were within 0.38 eV, but 19 missed by over 1 eV, and the worst by 3.9 eV. Sorted afterwards, those with a face that is said to be made neutral by a partly filled plane, or with a warning of a field, did no better than predicting no change, and those with a gap of over 6 eV were about 1.2 eV off. The work and the dipole are unchecked. About a fifth of the library was added after this comparison: most of its magnets, ordered alloys and semimetals, every crystal of over 24 atoms, and those with Pr, Nd or a noble gas.", "properties": {"valence offset": {"bar": "missed, with a mean error in a change of 0.92 eV, against a bar of 0.35 and 1.76 for predicting no change", "least_change_taken_as_resolved": "0.95 eV"}, "conduction offset": {"bar": "missed, with a mean error in a change of 0.70 eV, against a bar of 0.35 and 1.42 for predicting no change", "least_change_taken_as_resolved": "0.95 eV"}}}, "warnings": ["Nothing tests how far the two crystals would react in time, or whether this interface could be grown. Other faces, endings or oxygen contents can give very different values."], "substrate": {"formula": "RuSe2", "space_group": "Pa-3", "lattice_lengths_A": [5.957, 5.957, 5.957], "face": "(100)", "cells_in_the_ending": 1, "outer_planes_before_relaxing": "Se₂, Ru₂ at 0.7 Å, Se₂ at 1.4 Å, Se₂ at 3.0 Å", "on_the_relaxed_bare_face": "each element's outermost atom lies at a depth of 0.0 Å for Se and 0.8 Å for Ru", "hse06_gap_eV": 1.23, "r2scan_rvv10_gap_without_spin_orbit_coupling_eV": 0.47, "spin_orbit_coupling_included": true, "bare_ionisation_energy_eV": 5.94, "bare_electron_affinity_eV": 4.71}, "film": {"formula": "PtGeSe", "space_group": "Pca2_1", "lattice_lengths_A": [6.037, 6.093, 6.01], "face": "(010)", "cells_in_the_ending": 1, "outer_planes_before_relaxing": "Se₂, Pt₂ at 0.8 Å, Ge₂ at 1.5 Å, Ge₂ at 3.0 Å", "on_the_relaxed_bare_face": "each element's outermost atom lies at a depth of 0.0 Å for Se, 0.9 Å for Pt and 1.5 Å for Ge", "note": "The lattice lengths are the unstrained crystal's, and the bare levels the strained film's.", "hse06_gap_eV": 0.9, "r2scan_rvv10_gap_without_spin_orbit_coupling_eV": 0.67, "spin_orbit_coupling_included": true, "bare_ionisation_energy_eV": 5.88, "bare_electron_affinity_eV": 4.99}, "fit": "1 cell of PtGeSe(010) on 1 of RuSe₂(100), with [100] along [010], in 35.5 Å² and 96 atoms; the film is strained by −0.9% and −1.3% in the plane and +0.9% along its normal", "values": {"valence_offset_eV": 0.83, "conduction_offset_eV": 0.5, "work_of_separation_J_per_m2": 2.18, "shortest_distance_across_A": 2.49, "interface_dipole_eV": 0.77, "alignment": "staggered (type II), with the lower conduction edge in RuSe₂ and the higher valence edge in PtGeSe"}, "standard_errors": {}, "definitions": {"valence_offset_eV": "The film's valence edge less the substrate's.", "conduction_offset_eV": "The film's conduction edge less the substrate's.", "work_of_separation_J_per_m2": "The energy to part the interface into two relaxed slabs, with the film still strained.", "shortest_distance_across_A": "The shortest distance between an atom of the substrate and one of the film.", "interface_dipole_eV": "How far joining raises the film's levels against the substrate's, from where a common vacuum level puts them."}, "search": ["the learned potential PET-MAD, with D3's dispersion, relaxed 30 placings, and has a work of separation of 2.15 J/m² for this one", "RuSe₂ ends, before relaxing and in one cell of its face, in Se₂, Ru₂ at 0.7 Å, Se₂ at 1.4 Å, Se₂ at 3.0 Å", "PtGeSe ends, before relaxing and in one cell of its face, in Se₂, Pt₂ at 0.8 Å, Ge₂ at 1.5 Å, Ge₂ at 3.0 Å"], "other_endings": [], "bonding": "shortest distance across 2.49 Å (Se–Ru, the film's atom first); contacts within 1.17 times their covalent radii and 0.7 Å of both atoms' shortest: Se–Ru 5.6 per nm² at 2.49 Å, Pt–Se 5.6 per nm² at 2.59 Å", "structure": {"cell_A": [[5.957, 0.0, 0.0], [0.0, 5.957, 0.0], [0.0, 0.0, 60.48]], "symbols": "Se Se Ru Ru Se Se Se Se Ru Ru Se Se Se Se Ru Ru Se Se Se Se Ru Ru Se Se Se Se Ru Ru Se Se Se Se Ru Ru Se Se Se Se Ru Ru Se Se Se Se Ru Ru Se Se Se Se Pt Pt Ge Ge Ge Ge Pt Pt Se Se Se Se Pt Pt Ge Ge Ge Ge Pt Pt Se Se Se Se Pt Pt Ge Ge Ge Ge Pt Pt Se Se Se Se Pt Pt Ge Ge Ge Ge Pt Pt Se Se", "substrate_atoms": 48, "positions_from_the_learned_potential_A": [[3.71, 3.69, 6.83], [5.23, 0.7, 6.83], [5.89, 2.89, 7.65], [3.05, 5.87, 7.66], [2.26, 2.22, 8.16], [0.72, 5.19, 8.16], [3.7, 5.23, 9.8], [5.24, 2.26, 9.8], [0.0, 0.01, 10.49], [2.98, 2.98, 10.49], [2.25, 0.73, 11.21], [0.73, 3.71, 11.21], [3.69, 3.69, 12.76], [5.24, 0.71, 12.76], [0.0, 2.98, 13.48], [2.98, 0.0, 13.48], [2.26, 2.26, 14.19], [0.71, 5.24, 14.19], [3.69, 5.24, 15.74], [5.24, 2.26, 15.74], [0.0, 0.0, 16.46], [2.98, 2.98, 16.46], [2.26, 0.71, 17.17], [0.71, 3.69, 17.17], [3.69, 3.69, 18.72], [5.24, 0.71, 18.72], [0.0, 2.98, 19.43], [2.98, 0.0, 19.43], [2.26, 2.26, 20.15], [0.71, 5.24, 20.15], [3.69, 5.24, 21.7], [5.24, 2.26, 21.7], [0.0, 0.0, 22.41], [2.98, 2.98, 22.41], [2.26, 0.71, 23.13], [0.71, 3.69, 23.13], [3.69, 3.7, 24.69], [5.24, 0.72, 24.69], [5.96, 2.98, 25.41], [2.97, 0.0, 25.41], [2.26, 2.27, 26.11], [0.71, 5.25, 26.11], [3.69, 5.25, 27.69], [5.24, 2.27, 27.69], [5.96, 0.0, 28.38], [2.98, 2.98, 28.37], [2.24, 0.74, 29.08], [0.73, 3.72, 29.08], [2.31, 0.63, 53.65], [0.67, 3.61, 53.65], [2.97, 2.9, 52.74], [0.01, 5.88, 52.74], [3.66, 5.19, 52.18], [5.27, 2.21, 52.18], [2.27, 2.19, 50.56], [0.71, 5.17, 50.56], [2.94, 5.9, 49.88], [0.04, 2.92, 49.88], [3.67, 3.6, 49.12], [5.26, 0.63, 49.12], [2.3, 0.64, 47.45], [0.68, 3.62, 47.45], [3.02, 2.95, 46.68], [5.91, 5.94, 46.69], [3.67, 5.21, 45.97], [5.26, 2.24, 45.97], [2.28, 2.24, 44.45], [0.69, 5.21, 44.46], [2.93, 5.94, 43.74], [0.04, 2.96, 43.74], [3.66, 3.61, 42.97], [5.28, 0.64, 42.97], [2.3, 0.64, 41.31], [0.68, 3.62, 41.31], [3.02, 2.95, 40.54], [5.91, 5.94, 40.54], [3.67, 5.21, 39.82], [5.26, 2.24, 39.83], [2.28, 2.24, 38.31], [0.69, 5.21, 38.31], [2.93, 5.94, 37.59], [0.04, 2.96, 37.59], [3.66, 3.61, 36.82], [5.28, 0.64, 36.83], [2.3, 0.63, 35.17], [0.68, 3.61, 35.17], [3.02, 2.95, 34.41], [5.91, 5.93, 34.41], [3.68, 5.21, 33.69], [5.26, 2.23, 33.69], [2.27, 2.23, 32.18], [0.71, 5.21, 32.18], [2.94, 5.93, 31.46], [0.04, 2.96, 31.46], [3.64, 3.6, 30.71], [5.3, 0.62, 30.71]], "relaxed_positions_A": [[3.71, 3.69, 6.83], [5.23, 0.7, 6.83], [5.89, 2.89, 7.65], [3.05, 5.87, 7.66], [2.26, 2.22, 8.16], [0.72, 5.19, 8.16], [3.7, 5.23, 9.8], [5.24, 2.26, 9.8], [0.0, 0.01, 10.49], [2.98, 2.98, 10.49], [2.25, 0.73, 11.21], [0.73, 3.71, 11.21], [3.69, 3.69, 12.76], [5.24, 0.71, 12.76], [0.0, 2.98, 13.48], [2.98, 0.0, 13.48], [2.26, 2.26, 14.19], [0.71, 5.24, 14.19], [3.69, 5.24, 15.74], [5.24, 2.26, 15.74], [0.0, 0.0, 16.46], [2.98, 2.98, 16.46], [2.26, 0.71, 17.17], [0.71, 3.69, 17.17], [3.69, 3.69, 18.72], [5.24, 0.71, 18.72], [0.0, 2.98, 19.43], [2.98, 0.0, 19.43], [2.26, 2.26, 20.15], [0.71, 5.24, 20.15], [3.69, 5.24, 21.7], [5.24, 2.26, 21.7], [0.0, 0.0, 22.41], [2.98, 2.98, 22.41], [2.26, 0.71, 23.13], [0.71, 3.69, 23.13], [3.69, 3.7, 24.68], [5.24, 0.72, 24.68], [5.96, 2.98, 25.39], [2.98, 0.0, 25.39], [2.26, 2.27, 26.1], [0.71, 5.25, 26.1], [3.69, 5.24, 27.66], [5.24, 2.26, 27.66], [5.96, -0.01, 28.35], [2.98, 2.97, 28.35], [2.25, 0.73, 29.06], [0.73, 3.71, 29.06], [2.31, 0.63, 53.63], [0.67, 3.61, 53.63], [2.97, 2.9, 52.72], [0.01, 5.88, 52.73], [3.66, 5.19, 52.17], [5.27, 2.21, 52.17], [2.27, 2.19, 50.54], [0.71, 5.17, 50.54], [2.94, 5.9, 49.87], [0.04, 2.92, 49.87], [3.67, 3.6, 49.1], [5.26, 0.62, 49.1], [2.3, 0.64, 47.44], [0.68, 3.62, 47.44], [3.02, 2.95, 46.67], [5.91, 5.94, 46.67], [3.67, 5.21, 45.95], [5.26, 2.24, 45.95], [2.28, 2.24, 44.43], [0.69, 5.21, 44.44], [2.93, 5.94, 43.72], [0.04, 2.95, 43.72], [3.66, 3.61, 42.95], [5.28, 0.64, 42.95], [2.3, 0.64, 41.29], [0.68, 3.62, 41.29], [3.02, 2.95, 40.52], [5.91, 5.94, 40.53], [3.67, 5.21, 39.81], [5.26, 2.24, 39.81], [2.28, 2.24, 38.29], [0.69, 5.21, 38.29], [2.93, 5.94, 37.58], [0.04, 2.95, 37.58], [3.66, 3.61, 36.8], [5.28, 0.64, 36.81], [2.29, 0.64, 35.16], [0.68, 3.61, 35.16], [3.03, 2.95, 34.39], [5.91, 5.93, 34.39], [3.68, 5.21, 33.67], [5.26, 2.23, 33.67], [2.28, 2.23, 32.17], [0.7, 5.21, 32.17], [2.93, 5.93, 31.44], [0.05, 2.96, 31.44], [3.64, 3.61, 30.67], [5.29, 0.63, 30.67]], "largest_force_eV_per_A": 0.033}, "run_times": ["structure search with the learned potential PET-MAD and D3 (96 atoms): 168 s on 16 vCPUs (AMD EPYC).", "r²SCAN+rVV10 potentials and edges of a bulk crystal in our DFT code, 2 runs (12 atoms): 6 to 9 s each on 16 vCPUs (AMD EPYC).", "HSE06 band edges of a bulk crystal in our DFT code, 2 runs (12 atoms): 13 to 22 s each on 16 vCPUs (AMD EPYC).", "r²SCAN+rVV10 relaxation of a slab in our DFT code, 3 runs (48 to 96 atoms): 122 to 393 s each on 16 vCPUs (AMD EPYC, Intel Xeon).", "r²SCAN+rVV10 single point of a slab in our DFT code, 3 runs (48 to 96 atoms): 33 to 330 s each on 16 vCPUs (AMD EPYC, Intel Xeon)."]}